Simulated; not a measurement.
{"series": "A free film of a compound in the phase polar orthorhombic (Pca2₁) with (011) faces, 12 layers of cations thick, at its crystal's own lattice, with 3 × (H2O taken up) on each face of the cell, with 1 × (H⁺ taken off on the polarisation's positive face and H⁺ added on its negative one) in the cell", "what_changes": "the compound", "about": "These values are gathered from the members' own records, and the series may have further members that aren't given here. A pair of members is compared in the methods that have both. The methods disagree on it if two put it in opposite orders, each by more than any stated margin, and it's otherwise too close to tell if one is within that margin. Signs are counted likewise. A percentage is null where the mean size is within the margin. Agreement between methods doesn't show that they're right.", "quantities": [{"quantity": "the mean surface energy of its two faces, against free H2O at 0 K, in J/m²", "methods_and_checks": ["Single points, in VASP unless another code is named, on r²SCAN+rVV10 structures that the learned potential PET-MAD searched, at 0 K with static nuclei. One-shot HSE06 is HSE06's energy and levels on r²SCAN+rVV10's orbitals, without self-consistency. It hasn't been checked against measurements. A search with twice the effort, from another seed, found a lower form, by over 0.02 J/m², in 3 of 34 films with an ending or moved ions that keep their phase. The largest gain was 0.09 J/m², or 8% of their mean surface energy. The records give the forms so found, but a film with no such start may have missed as much."], "members": [{"member": "HfO2", "note": "The bare film that its change counts from is only metastable, 0.36 J/m² over one that has left the phase, in r²SCAN+rVV10. Some of its molecules are on no cation, and its levels depend on how those are turned, so they aren't compared.", "r²SCAN+rVV10": -0.091, "r²SCAN": -0.159, "PBEsol": -0.246, "LDA": -0.512, "one-shot HSE06": -0.074}, {"member": "ZrO2", "note": "The bare film that its change counts from is only metastable, 0.49 J/m² over one that has left the phase, in r²SCAN+rVV10. Some of its molecules are on no cation, and its levels depend on how those are turned, so they aren't compared.", "r²SCAN+rVV10": -0.115, "r²SCAN": -0.169, "PBEsol": -0.245, "LDA": -0.499, "one-shot HSE06": -0.069}, {"member": "Hf0.5Zr0.5O2", "note": "The bare film that its change counts from lies on another cut of the crystal, so that change includes rearranging the film from one cut to the other. The bare film that its change counts from is only metastable, 0.46 J/m² over one that has left the phase, in r²SCAN+rVV10. Some of its molecules are on no cation, and its levels depend on how those are turned, so they aren't compared.", "r²SCAN+rVV10": -0.11, "r²SCAN": -0.168, "PBEsol": -0.25, "LDA": -0.512, "one-shot HSE06": -0.075}], "agreement": {"margin": 0.02, "all methods": {"on_each_member's_sign": {"agree": 3, "disagree": 0}, "on_each_pair's_order": {"agree": 0, "disagree": 0, "too_close_to_tell": 3}}, "r²SCAN against r²SCAN+rVV10": {"on_each_member's_sign": {"agree": 3, "disagree": 0}, "on_each_pair's_order": {"agree": 0, "disagree": 0, "too_close_to_tell": 3}, "mean_difference": -0.06, "mean_absolute_difference_as_percent_of_the_mean_size": 57.0, "mean_absolute_difference_in_changes_between_members_as_percent_of_their_mean_size": null}, "PBEsol against r²SCAN+rVV10": {"on_each_member's_sign": {"agree": 3, "disagree": 0}, "on_each_pair's_order": {"agree": 0, "disagree": 0, "too_close_to_tell": 3}, "mean_difference": -0.142, "mean_absolute_difference_as_percent_of_the_mean_size": 134.5, "mean_absolute_difference_in_changes_between_members_as_percent_of_their_mean_size": null}, "LDA against r²SCAN+rVV10": {"on_each_member's_sign": {"agree": 3, "disagree": 0}, "on_each_pair's_order": {"agree": 0, "disagree": 0, "too_close_to_tell": 3}, "mean_difference": -0.402, "mean_absolute_difference_as_percent_of_the_mean_size": 382.0, "mean_absolute_difference_in_changes_between_members_as_percent_of_their_mean_size": null}, "one-shot HSE06 against r²SCAN+rVV10": {"on_each_member's_sign": {"agree": 3, "disagree": 0}, "on_each_pair's_order": {"agree": 0, "disagree": 0, "too_close_to_tell": 3}, "mean_difference": 0.0327, "mean_absolute_difference_as_percent_of_the_mean_size": 31.0, "mean_absolute_difference_in_changes_between_members_as_percent_of_their_mean_size": null}}}, {"quantity": "the film's energy over the compound's usual crystal, against free H2O at 0 K, in meV per cation", "methods_and_checks": ["Single points, in VASP unless another code is named, on r²SCAN+rVV10 structures that the learned potential PET-MAD searched, at 0 K with static nuclei. One-shot HSE06 is HSE06's energy and levels on r²SCAN+rVV10's orbitals, without self-consistency. It hasn't been checked against measurements. A search with twice the effort, from another seed, found a lower form, by over 0.02 J/m², in 3 of 34 films with an ending or moved ions that keep their phase. The largest gain was 0.09 J/m², or 8% of their mean surface energy. The records give the forms so found, but a film with no such start may have missed as much."], "members": [{"member": "HfO2", "note": "The bare film that its change counts from is only metastable, 0.36 J/m² over one that has left the phase, in r²SCAN+rVV10. Some of its molecules are on no cation, and its levels depend on how those are turned, so they aren't compared.", "r²SCAN+rVV10": 27.2, "r²SCAN": 31.0, "PBEsol": 12.5, "LDA": -50.2, "one-shot HSE06": 57.6}, {"member": "ZrO2", "note": "The bare film that its change counts from is only metastable, 0.49 J/m² over one that has left the phase, in r²SCAN+rVV10. Some of its molecules are on no cation, and its levels depend on how those are turned, so they aren't compared.", "r²SCAN+rVV10": 12.1, "r²SCAN": 16.8, "PBEsol": 4.1, "LDA": -58.0, "one-shot HSE06": 48.8}, {"member": "Hf0.5Zr0.5O2", "note": "The bare film that its change counts from lies on another cut of the crystal, so that change includes rearranging the film from one cut to the other. The bare film that its change counts from is only metastable, 0.46 J/m² over one that has left the phase, in r²SCAN+rVV10. Some of its molecules are on no cation, and its levels depend on how those are turned, so they aren't compared.", "r²SCAN+rVV10": 17.2, "r²SCAN": 21.8, "PBEsol": 6.5, "LDA": -56.5, "one-shot HSE06": 51.6}], "agreement": {"margin": 3.0, "all methods": {"on_each_member's_sign": {"agree": 0, "disagree": 3}, "on_each_pair's_order": {"agree": 2, "disagree": 0, "too_close_to_tell": 1}}, "r²SCAN against r²SCAN+rVV10": {"on_each_member's_sign": {"agree": 3, "disagree": 0}, "on_each_pair's_order": {"agree": 3, "disagree": 0}, "mean_difference": 4.37, "mean_absolute_difference_as_percent_of_the_mean_size": 23.2, "mean_absolute_difference_in_changes_between_members_as_percent_of_their_mean_size": 6.0}, "PBEsol against r²SCAN+rVV10": {"on_each_member's_sign": {"agree": 3, "disagree": 0}, "on_each_pair's_order": {"agree": 2, "disagree": 0, "too_close_to_tell": 1}, "mean_difference": -11.1, "mean_absolute_difference_as_percent_of_the_mean_size": 59.1, "mean_absolute_difference_in_changes_between_members_as_percent_of_their_mean_size": 44.4}, "LDA against r²SCAN+rVV10": {"on_each_member's_sign": {"agree": 0, "disagree": 3}, "on_each_pair's_order": {"agree": 2, "disagree": 0, "too_close_to_tell": 1}, "mean_difference": -73.7, "mean_absolute_difference_as_percent_of_the_mean_size": 391.5, "mean_absolute_difference_in_changes_between_members_as_percent_of_their_mean_size": 48.3}, "one-shot HSE06 against r²SCAN+rVV10": {"on_each_member's_sign": {"agree": 3, "disagree": 0}, "on_each_pair's_order": {"agree": 2, "disagree": 0, "too_close_to_tell": 1}, "mean_difference": 33.8, "mean_absolute_difference_as_percent_of_the_mean_size": 179.6, "mean_absolute_difference_in_changes_between_members_as_percent_of_their_mean_size": 41.7}}}, {"quantity": "the energy of the change from the bare film, against free H2O at 0 K, in eV for the whole cell", "methods_and_checks": ["Single points, in VASP unless another code is named, on r²SCAN+rVV10 structures that the learned potential PET-MAD searched, at 0 K with static nuclei. One-shot HSE06 is HSE06's energy and levels on r²SCAN+rVV10's orbitals, without self-consistency. It hasn't been checked against measurements. A search with twice the effort, from another seed, found a lower form, by over 0.02 J/m², in 3 of 34 films with an ending or moved ions that keep their phase. The largest gain was 0.09 J/m², or 8% of their mean surface energy. The records give the forms so found, but a film with no such start may have missed as much."], "members": [{"member": "HfO2", "note": "The bare film that its change counts from is only metastable, 0.36 J/m² over one that has left the phase, in r²SCAN+rVV10. Some of its molecules are on no cation, and its levels depend on how those are turned, so they aren't compared.", "r²SCAN+rVV10": -11.168, "r²SCAN": -10.212, "PBEsol": -10.027, "LDA": -12.325, "one-shot HSE06": -9.029}, {"member": "ZrO2", "note": "The bare film that its change counts from is only metastable, 0.49 J/m² over one that has left the phase, in r²SCAN+rVV10. Some of its molecules are on no cation, and its levels depend on how those are turned, so they aren't compared.", "r²SCAN+rVV10": -10.711, "r²SCAN": -9.777, "PBEsol": -9.622, "LDA": -11.998, "one-shot HSE06": -8.719}, {"member": "Hf0.5Zr0.5O2", "note": "The bare film that its change counts from lies on another cut of the crystal, so that change includes rearranging the film from one cut to the other. The bare film that its change counts from is only metastable, 0.46 J/m² over one that has left the phase, in r²SCAN+rVV10. Some of its molecules are on no cation, and its levels depend on how those are turned, so they aren't compared.", "r²SCAN+rVV10": -11.149, "r²SCAN": -10.174, "PBEsol": -10.032, "LDA": -12.421, "one-shot HSE06": -9.015}], "agreement": {"margin": 0.03, "all methods": {"on_each_member's_sign": {"agree": 3, "disagree": 0}, "on_each_pair's_order": {"agree": 2, "disagree": 1}}, "r²SCAN against r²SCAN+rVV10": {"on_each_member's_sign": {"agree": 3, "disagree": 0}, "on_each_pair's_order": {"agree": 2, "disagree": 0, "too_close_to_tell": 1}, "mean_difference": 0.955, "mean_absolute_difference_as_percent_of_the_mean_size": 8.7, "mean_absolute_difference_in_changes_between_members_as_percent_of_their_mean_size": 9.0}, "PBEsol against r²SCAN+rVV10": {"on_each_member's_sign": {"agree": 3, "disagree": 0}, "on_each_pair's_order": {"agree": 2, "disagree": 0, "too_close_to_tell": 1}, "mean_difference": 1.12, "mean_absolute_difference_as_percent_of_the_mean_size": 10.1, "mean_absolute_difference_in_changes_between_members_as_percent_of_their_mean_size": 11.4}, "LDA against r²SCAN+rVV10": {"on_each_member's_sign": {"agree": 3, "disagree": 0}, "on_each_pair's_order": {"agree": 2, "disagree": 0, "too_close_to_tell": 1}, "mean_difference": -1.24, "mean_absolute_difference_as_percent_of_the_mean_size": 11.3, "mean_absolute_difference_in_changes_between_members_as_percent_of_their_mean_size": 28.4}, "one-shot HSE06 against r²SCAN+rVV10": {"on_each_member's_sign": {"agree": 3, "disagree": 0}, "on_each_pair's_order": {"agree": 2, "disagree": 0, "too_close_to_tell": 1}, "mean_difference": 2.09, "mean_absolute_difference_as_percent_of_the_mean_size": 19.0, "mean_absolute_difference_in_changes_between_members_as_percent_of_their_mean_size": 32.2}}}, {"quantity": "the mean surface stress, in N/m", "methods_and_checks": ["Single points, in VASP unless another code is named, on r²SCAN+rVV10 structures that the learned potential PET-MAD searched, at 0 K with static nuclei. One-shot HSE06 is HSE06's energy and levels on r²SCAN+rVV10's orbitals, without self-consistency. It hasn't been checked against measurements. A search with twice the effort, from another seed, found a lower form, by over 0.02 J/m², in 3 of 34 films with an ending or moved ions that keep their phase. The largest gain was 0.09 J/m², or 8% of their mean surface energy. The records give the forms so found, but a film with no such start may have missed as much."], "members": [{"member": "HfO2", "note": "The bare film that its change counts from is only metastable, 0.36 J/m² over one that has left the phase, in r²SCAN+rVV10. Some of its molecules are on no cation, and its levels depend on how those are turned, so they aren't compared.", "r²SCAN+rVV10": 0.29}, {"member": "ZrO2", "note": "The bare film that its change counts from is only metastable, 0.49 J/m² over one that has left the phase, in r²SCAN+rVV10. Some of its molecules are on no cation, and its levels depend on how those are turned, so they aren't compared.", "r²SCAN+rVV10": 0.57}, {"member": "Hf0.5Zr0.5O2", "note": "The bare film that its change counts from lies on another cut of the crystal, so that change includes rearranging the film from one cut to the other. The bare film that its change counts from is only metastable, 0.46 J/m² over one that has left the phase, in r²SCAN+rVV10. Some of its molecules are on no cation, and its levels depend on how those are turned, so they aren't compared.", "r²SCAN+rVV10": 0.5}]}, {"quantity": "the polar shift in the film's middle, as a percentage of the crystal's", "methods_and_checks": ["Single points, in VASP unless another code is named, on r²SCAN+rVV10 structures that the learned potential PET-MAD searched, at 0 K with static nuclei. One-shot HSE06 is HSE06's energy and levels on r²SCAN+rVV10's orbitals, without self-consistency. It hasn't been checked against measurements. A search with twice the effort, from another seed, found a lower form, by over 0.02 J/m², in 3 of 34 films with an ending or moved ions that keep their phase. The largest gain was 0.09 J/m², or 8% of their mean surface energy. The records give the forms so found, but a film with no such start may have missed as much. With hydrogen on the faces, the levels depend on which of several nearly tied arrangements is lowest. In 33 of our first 94 watered films with several forms, those within 0.1 eV of each other differed by over 0.5 eV in the vacuum's step, and by up to 1.9 eV, or 30% of an ionisation energy."], "members": [{"member": "HfO2", "note": "The bare film that its change counts from is only metastable, 0.36 J/m² over one that has left the phase, in r²SCAN+rVV10. Some of its molecules are on no cation, and its levels depend on how those are turned, so they aren't compared.", "r²SCAN+rVV10": 104.0}, {"member": "ZrO2", "note": "The bare film that its change counts from is only metastable, 0.49 J/m² over one that has left the phase, in r²SCAN+rVV10. Some of its molecules are on no cation, and its levels depend on how those are turned, so they aren't compared.", "r²SCAN+rVV10": 104.0}, {"member": "Hf0.5Zr0.5O2", "note": "The bare film that its change counts from lies on another cut of the crystal, so that change includes rearranging the film from one cut to the other. The bare film that its change counts from is only metastable, 0.46 J/m² over one that has left the phase, in r²SCAN+rVV10. Some of its molecules are on no cation, and its levels depend on how those are turned, so they aren't compared.", "r²SCAN+rVV10": 104.0}]}]}